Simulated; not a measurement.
{"material": "Fm-3m MgS(100) on Pnma Sb₂Se₃(100)", "family": "junctions of semiconductors and insulators", "design": {"substrate": "Sb2Se3", "film": "MgS", "fit": 1}, "method": "One abrupt interface between two stoichiometric slabs in vacuum, at 0 K, with the film strained to the substrate. Indices are on the axes of each space group's standard setting. Each crystal was relaxed beforehand in r²SCAN+rVV10 in VASP. The learned potential PET-MAD ranked its faces and endings, and with D3 chose the arrangement, and but for magnetic metals and some other magnets set the film's thinning and inner displacements and each slab's far face, which DFT holds as they are. r²SCAN+rVV10 in our DFT code (PAW, 480 eV, dipole correction) relaxed up to 6 Å on each side of the interface, and the same atoms of each slab alone, for up to three pairs of endings. The values are those of the pair with the highest work of separation less the cost of its two cuts, which is the potential's less what the bare slabs gain in DFT. Band edges are those of the unstrained bulk crystals in HSE06, plus any spin–orbit shift from r²SCAN in VASP, lined up by the atoms' potentials in each slab's middle, and followed to the interface along any field there.", "check_against_measurements": {"summary": "The valence offsets were compared with published measurements on 103 pairs, whatever face was measured, and the conduction offsets on 40, many of them derived from measured gaps. They were 0.91 and 0.93 eV off (root mean square). Half of the valence offsets were within 0.38 eV, but 19 missed by over 1 eV, and the worst by 3.9 eV. Sorted afterwards, those with a face that is said to be made neutral by a partly filled plane, or with a warning of a field, did no better than predicting no change, and those with a gap of over 6 eV were about 1.2 eV off. The work and the dipole are unchecked. About a fifth of the library was added after this comparison: most of its magnets, ordered alloys and semimetals, every crystal of over 24 atoms, and those with Pr, Nd or a noble gas.", "properties": {"valence offset": {"bar": "missed, with a mean error in a change of 0.92 eV, against a bar of 0.35 and 1.76 for predicting no change", "least_change_taken_as_resolved": "0.95 eV"}, "conduction offset": {"bar": "missed, with a mean error in a change of 0.70 eV, against a bar of 0.35 and 1.42 for predicting no change", "least_change_taken_as_resolved": "0.95 eV"}}}, "known_limit": "Our DFT code often warns that a k-mesh, which is shifted off Γ, lacks the crystal's symmetry. For 107 bulk crystals with that warning, the HSE06 gaps were within 0.1 eV of VASP's. Its effect on the slabs is untested.", "warnings": ["Nothing tests how far the two crystals would react in time, or whether this interface could be grown. Other faces, endings or oxygen contents can give very different values."], "substrate": {"formula": "Sb2Se3", "space_group": "Pnma", "lattice_lengths_A": [11.993, 3.991, 11.636], "face": "(100)", "cells_in_the_ending": 1, "outer_planes_before_relaxing": "Se, SbSe at 0.9 Å, SbSe at 2.0 Å, SbSe at 3.0 Å", "on_the_relaxed_bare_face": "each element's outermost atom lies at a depth of 0.0 Å for Se and 0.9 Å for Sb", "hse06_gap_eV": 1.34, "r2scan_rvv10_gap_without_spin_orbit_coupling_eV": 1.12, "spin_orbit_coupling_included": true, "bare_ionisation_energy_eV": 5.47, "bare_electron_affinity_eV": 4.13}, "film": {"formula": "MgS", "space_group": "Fm-3m", "lattice_lengths_A": [5.18, 5.18, 5.18], "face": "(100)", "cells_in_the_ending": 1, "outer_planes_before_relaxing": "MgS, MgS at 2.6 Å", "on_the_relaxed_bare_face": "each element's outermost atom lies at a depth of 0.0 Å for S and 0.2 Å for Mg", "note": "The lattice lengths are the unstrained crystal's, and the bare levels the strained film's.", "hse06_gap_eV": 3.83, "r2scan_rvv10_gap_without_spin_orbit_coupling_eV": 3.46, "spin_orbit_coupling_included": false, "bare_ionisation_energy_eV": 5.98, "bare_electron_affinity_eV": 2.15}, "fit": "10 cells of MgS(100) on 3 of Sb₂Se₃(100), with [021] along [001], in 139.3 Å² and 260 atoms; the film is strained by +3.4% and +0.4% in the plane and −0.9% along its normal", "values": {"valence_offset_eV": -0.44, "conduction_offset_eV": 2.05, "work_of_separation_J_per_m2": 0.31, "shortest_distance_across_A": 2.74, "interface_dipole_eV": 0.07, "alignment": "straddling (type I), with the lower conduction edge in Sb₂Se₃ and the higher valence edge in Sb₂Se₃"}, "standard_errors": {}, "definitions": {"valence_offset_eV": "The film's valence edge less the substrate's.", "conduction_offset_eV": "The film's conduction edge less the substrate's.", "work_of_separation_J_per_m2": "The energy to part the interface into two relaxed slabs, with the film still strained.", "shortest_distance_across_A": "The shortest distance between an atom of the substrate and one of the film.", "interface_dipole_eV": "How far joining raises the film's levels against the substrate's, from where a common vacuum level puts them."}, "search": ["the learned potential PET-MAD, with D3's dispersion, relaxed 32 placings, and has a work of separation of 0.33 J/m² for this one", "Sb₂Se₃ ends, before relaxing and in one cell of its face, in Se, SbSe at 0.9 Å, SbSe at 2.0 Å, SbSe at 3.0 Å", "MgS ends, before relaxing and in one cell of its face, in MgS, MgS at 2.6 Å"], "other_endings": [], "bonding": "shortest distance across 2.74 Å (Mg–Se, the film's atom first); contacts within 1.17 times their covalent radii and 0.7 Å of both atoms' shortest: Mg–Se 2.2 per nm² at 2.74–2.90 Å", "structure": {"cell_A": [[0.0, 11.636, 0.0], [-11.974, 0.0, 0.0], [0.0, 0.0, 56.0]], "symbols": "Se Sb Se Se Sb Sb Se Se Sb Se Se Sb Se Se Sb Sb Se Se Sb Se Se Sb Se Se Sb Sb Se Se Sb Se Se Sb Se Se Sb Sb Se Se Sb Se Se Sb Se Se Sb Sb Se Se Sb Se Se Sb Se Se Sb Sb Se Se Sb Se Se Sb Se Se Sb Sb Se Se Sb Se Se Sb Se Se Sb Sb Se Se Sb Se Se Sb Se Se Sb Sb Se Se Sb Se Se Sb Se Se Sb Sb Se Se Sb Se Se Sb Se Se Sb Sb Se Se Sb Se Se Sb Se Se Sb Sb Se Se Sb Se Mg S Mg S Mg S Mg S Mg S Mg S Mg S Mg S Mg S Mg S Mg S Mg S Mg S Mg S Mg S Mg S Mg S Mg S Mg S Mg S Mg S Mg S Mg S Mg S Mg S Mg S Mg S Mg S Mg S Mg S Mg S Mg S Mg S Mg S Mg S Mg S Mg S Mg S Mg S Mg S Mg S Mg S Mg S Mg S Mg S Mg S Mg S Mg S Mg S Mg S Mg S Mg S Mg S Mg S Mg S Mg S Mg S Mg S Mg S Mg S Mg S Mg S Mg S Mg S Mg S Mg S Mg S Mg S Mg S Mg S", "substrate_atoms": 120, "positions_from_the_learned_potential_A": [[-6.99, 2.22, 7.4], [-5.0, 0.53, 8.27], [-5.0, 5.28, 8.21], [-6.99, 10.08, 9.39], [-6.99, 4.04, 9.46], [-4.99, 7.88, 10.38], [-4.99, 1.49, 10.65], [-6.99, 6.42, 11.48], [-6.99, 11.21, 11.72], [-4.99, 9.39, 12.55], [-6.99, 3.57, 13.5], [-4.99, 5.38, 14.28], [-4.99, 0.63, 14.49], [-6.99, 7.3, 15.38], [-6.99, 2.0, 15.66], [-4.99, 9.64, 16.38], [-4.99, 4.33, 16.66], [-6.99, 11.0, 17.55], [-6.99, 6.26, 17.76], [-4.99, 8.07, 18.54], [-6.99, 2.25, 19.5], [-4.99, 0.44, 20.28], [-4.99, 5.18, 20.49], [-6.99, 10.15, 21.38], [-6.99, 3.82, 21.66], [-4.99, 7.81, 22.38], [-4.99, 1.49, 22.66], [-6.99, 6.45, 23.55], [-6.99, 11.2, 23.76], [-4.99, 9.39, 24.54], [-7.02, 3.58, 25.48], [-4.96, 5.47, 26.31], [-5.03, 0.67, 26.51], [-6.94, 7.22, 27.35], [-6.9, 2.18, 27.68], [-4.97, 10.16, 28.36], [-4.91, 4.16, 28.58], [-6.92, 11.25, 29.8], [-6.91, 6.19, 29.75], [-5.06, 8.08, 30.46], [-3.0, 2.22, 7.4], [-1.01, 0.53, 8.27], [-1.0, 5.28, 8.21], [-2.99, 10.08, 9.39], [-3.0, 4.04, 9.46], [-1.0, 7.88, 10.38], [-1.0, 1.49, 10.65], [-3.0, 6.42, 11.48], [-3.0, 11.21, 11.72], [-1.0, 9.39, 12.55], [-2.99, 3.57, 13.5], [-1.0, 5.38, 14.28], [-1.0, 0.63, 14.49], [-2.99, 7.3, 15.38], [-2.99, 2.0, 15.66], [-1.0, 9.64, 16.38], [-1.0, 4.33, 16.66], [-2.99, 11.0, 17.55], [-2.99, 6.26, 17.76], [-1.0, 8.07, 18.54], [-2.99, 2.25, 19.5], [-1.0, 0.44, 20.28], [-1.0, 5.18, 20.49], [-2.99, 10.15, 21.38], [-2.99, 3.82, 21.66], [-1.0, 7.81, 22.38], [-1.0, 1.49, 22.66], [-2.99, 6.45, 23.55], [-2.99, 11.2, 23.76], [-1.0, 9.39, 24.54], [-2.97, 3.58, 25.39], [-1.0, 5.43, 26.29], [-0.93, 0.65, 26.5], [-2.99, 7.25, 27.37], [-2.92, 2.19, 27.6], [-0.96, 9.95, 28.43], [-1.02, 4.17, 28.59], [-2.96, 11.23, 29.68], [-3.0, 6.5, 29.9], [-1.07, 8.2, 30.48], [-10.98, 2.22, 7.4], [-8.99, 0.53, 8.27], [-8.99, 5.28, 8.21], [-10.98, 10.08, 9.39], [-10.98, 4.04, 9.46], [-8.99, 7.88, 10.38], [-8.98, 1.49, 10.65], [-10.98, 6.42, 11.48], [-10.98, 11.21, 11.72], [-8.98, 9.39, 12.55], [-10.98, 3.57, 13.5], [-8.98, 5.38, 14.28], [-8.98, 0.63, 14.49], [-10.98, 7.3, 15.38], [-10.98, 2.0, 15.66], [-8.98, 9.64, 16.38], [-8.98, 4.33, 16.66], [-10.98, 11.0, 17.55], [-10.98, 6.26, 17.76], [-8.98, 8.07, 18.54], [-10.98, 2.25, 19.5], [-8.98, 0.44, 20.28], [-8.98, 5.18, 20.49], [-10.98, 10.15, 21.38], [-10.98, 3.82, 21.66], [-8.98, 7.81, 22.38], [-8.98, 1.49, 22.66], [-10.98, 6.45, 23.55], [-10.98, 11.2, 23.76], [-8.98, 9.39, 24.54], [-10.92, 3.58, 25.46], [-8.95, 5.46, 26.29], [-8.95, 0.6, 26.57], [-10.99, 7.28, 27.41], [-11.04, 2.17, 27.65], [-8.9, 10.19, 28.33], [-9.03, 4.31, 28.67], [-10.89, 11.06, 29.81], [-10.86, 6.19, 29.75], [-8.91, 7.75, 30.56], [-7.6, 3.31, 48.42], [-10.0, 4.47, 48.6], [-9.99, 4.47, 46.01], [-8.8, 6.8, 45.94], [-0.42, 5.64, 43.4], [-10.0, 4.47, 43.4], [-10.0, 4.47, 40.83], [-11.2, 2.15, 40.83], [-0.42, 5.64, 38.27], [-10.0, 4.47, 38.27], [-9.99, 4.48, 35.65], [-0.42, 5.61, 35.74], [-0.41, 5.61, 33.29], [-10.02, 4.47, 33.01], [-4.01, 4.47, 48.42], [-6.41, 5.63, 48.6], [-6.4, 5.64, 46.01], [-5.21, 7.96, 45.94], [-8.8, 6.8, 43.4], [-6.41, 5.64, 43.4], [-6.41, 5.64, 40.83], [-7.6, 3.31, 40.83], [-8.8, 6.8, 38.27], [-6.41, 5.64, 38.27], [-6.42, 5.64, 35.66], [-8.79, 6.78, 35.71], [-8.82, 6.87, 33.18], [-6.42, 5.6, 33.04], [-0.42, 5.64, 48.42], [-2.81, 6.8, 48.6], [-2.81, 6.8, 46.01], [-1.62, 9.12, 45.94], [-5.21, 7.96, 43.4], [-2.81, 6.8, 43.4], [-2.81, 6.8, 40.83], [-4.01, 4.47, 40.83], [-5.21, 7.96, 38.27], [-2.81, 6.8, 38.27], [-2.82, 6.8, 35.68], [-5.2, 7.94, 35.71], [-5.22, 8.01, 33.18], [-2.81, 6.71, 33.11], [-6.41, 11.45, 48.42], [-8.8, 0.98, 48.6], [-8.8, 0.98, 46.01], [-7.6, 3.31, 45.94], [-11.2, 2.15, 43.4], [-8.8, 0.98, 43.4], [-8.8, 0.98, 40.83], [-10.0, 10.29, 40.83], [-11.2, 2.15, 38.27], [-8.8, 0.98, 38.27], [-8.8, 0.98, 35.65], [-11.19, 2.15, 35.72], [-11.2, 2.14, 33.23], [-8.82, 1.0, 33.05], [-2.81, 0.98, 48.42], [-5.21, 2.14, 48.6], [-5.2, 2.14, 46.01], [-4.01, 4.47, 45.94], [-7.6, 3.31, 43.4], [-5.21, 2.15, 43.4], [-5.21, 2.15, 40.83], [-6.41, 11.45, 40.83], [-7.6, 3.31, 38.27], [-5.21, 2.15, 38.27], [-5.21, 2.13, 35.65], [-7.61, 3.31, 35.71], [-7.62, 3.29, 33.23], [-5.21, 2.14, 33.03], [-11.2, 2.15, 48.42], [-1.62, 3.31, 48.6], [-1.61, 3.31, 46.01], [-0.42, 5.63, 45.94], [-4.01, 4.47, 43.4], [-1.62, 3.31, 43.4], [-1.62, 3.31, 40.83], [-2.81, 0.98, 40.83], [-4.01, 4.47, 38.27], [-1.62, 3.31, 38.27], [-1.61, 3.3, 35.65], [-4.02, 4.46, 35.73], [-4.02, 4.41, 33.26], [-1.62, 3.29, 33.03], [-5.21, 7.96, 48.42], [-7.6, 9.12, 48.6], [-7.6, 9.13, 46.01], [-6.41, 11.45, 45.94], [-10.0, 10.29, 43.4], [-7.6, 9.13, 43.4], [-7.6, 9.13, 40.83], [-8.8, 6.8, 40.83], [-10.0, 10.29, 38.27], [-7.6, 9.13, 38.27], [-7.6, 9.14, 35.69], [-10.0, 10.31, 35.73], [-10.01, 10.3, 33.22], [-7.58, 9.2, 33.2], [-1.62, 9.13, 48.42], [-4.01, 10.29, 48.6], [-4.01, 10.29, 46.01], [-2.81, 0.98, 45.94], [-6.41, 11.45, 43.4], [-4.01, 10.29, 43.4], [-4.01, 10.29, 40.83], [-5.21, 7.96, 40.83], [-6.41, 11.45, 38.27], [-4.01, 10.29, 38.27], [-4.0, 10.29, 35.66], [-6.4, 11.48, 35.72], [-6.4, 11.45, 33.2], [-3.98, 10.31, 33.13], [-10.0, 10.29, 48.42], [-0.42, 11.45, 48.6], [-0.42, 11.45, 46.01], [-11.2, 2.14, 45.94], [-2.81, 0.98, 43.4], [-0.42, 11.45, 43.4], [-0.42, 11.45, 40.83], [-1.62, 9.13, 40.83], [-2.81, 0.98, 38.27], [-0.42, 11.45, 38.27], [-0.42, 11.44, 35.66], [-2.81, 0.99, 35.72], [-2.81, 0.96, 33.23], [-0.42, 11.47, 33.08], [-8.8, 6.8, 48.42], [-11.2, 7.96, 48.6], [-11.19, 7.96, 46.01], [-10.0, 10.29, 45.94], [-1.62, 9.13, 43.4], [-11.2, 7.96, 43.4], [-11.2, 7.96, 40.83], [-0.42, 5.64, 40.83], [-1.62, 9.13, 38.27], [-11.2, 7.96, 38.27], [-11.2, 7.97, 35.71], [-1.63, 9.11, 35.71], [-1.6, 9.13, 33.15], [-11.19, 7.95, 33.23]], "relaxed_positions_A": [[-6.99, 2.22, 7.4], [-5.0, 0.53, 8.27], [-5.0, 5.28, 8.21], [-6.99, 10.08, 9.39], [-6.99, 4.04, 9.46], [-4.99, 7.88, 10.38], [-4.99, 1.49, 10.65], [-6.99, 6.42, 11.48], [-6.99, 11.21, 11.72], [-4.99, 9.39, 12.55], [-6.99, 3.57, 13.5], [-4.99, 5.38, 14.28], [-4.99, 0.63, 14.49], [-6.99, 7.3, 15.38], [-6.99, 2.0, 15.66], [-4.99, 9.64, 16.38], [-4.99, 4.33, 16.66], [-6.99, 11.0, 17.55], [-6.99, 6.26, 17.76], [-4.99, 8.07, 18.54], [-6.99, 2.25, 19.5], [-4.99, 0.44, 20.28], [-4.99, 5.18, 20.49], [-6.99, 10.15, 21.38], [-6.99, 3.82, 21.66], [-4.99, 7.81, 22.38], [-4.99, 1.49, 22.66], [-6.99, 6.45, 23.55], [-6.99, 11.2, 23.76], [-4.99, 9.39, 24.54], [-7.04, 3.58, 25.47], [-4.96, 5.46, 26.29], [-5.04, 0.67, 26.5], [-6.94, 7.23, 27.34], [-6.9, 2.19, 27.67], [-4.97, 10.13, 28.34], [-4.93, 4.17, 28.56], [-6.93, 11.21, 29.77], [-6.91, 6.24, 29.77], [-5.06, 8.11, 30.46], [-3.0, 2.22, 7.4], [-1.01, 0.53, 8.27], [-1.0, 5.28, 8.21], [-2.99, 10.08, 9.39], [-3.0, 4.04, 9.46], [-1.0, 7.88, 10.38], [-1.0, 1.49, 10.65], [-3.0, 6.42, 11.48], [-3.0, 11.21, 11.72], [-1.0, 9.39, 12.55], [-2.99, 3.57, 13.5], [-1.0, 5.38, 14.28], [-1.0, 0.63, 14.49], [-2.99, 7.3, 15.38], [-2.99, 2.0, 15.66], [-1.0, 9.64, 16.38], [-1.0, 4.33, 16.66], [-2.99, 11.0, 17.55], [-2.99, 6.26, 17.76], [-1.0, 8.07, 18.54], [-2.99, 2.25, 19.5], [-1.0, 0.44, 20.28], [-1.0, 5.18, 20.49], [-2.99, 10.15, 21.38], [-2.99, 3.82, 21.66], [-1.0, 7.81, 22.38], [-1.0, 1.49, 22.66], [-2.99, 6.45, 23.55], [-2.99, 11.2, 23.76], [-1.0, 9.39, 24.54], [-2.98, 3.56, 25.38], [-1.01, 5.41, 26.27], [-0.94, 0.65, 26.49], [-3.0, 7.25, 27.37], [-2.93, 2.17, 27.59], [-0.97, 9.92, 28.38], [-1.03, 4.17, 28.57], [-2.96, 11.19, 29.66], [-2.99, 6.52, 29.91], [-1.06, 8.22, 30.48], [-10.98, 2.22, 7.4], [-8.99, 0.53, 8.27], [-8.99, 5.28, 8.21], [-10.98, 10.08, 9.39], [-10.98, 4.04, 9.46], [-8.99, 7.88, 10.38], [-8.98, 1.49, 10.65], [-10.98, 6.42, 11.48], [-10.98, 11.21, 11.72], [-8.98, 9.39, 12.55], [-10.98, 3.57, 13.5], [-8.98, 5.38, 14.28], [-8.98, 0.63, 14.49], [-10.98, 7.3, 15.38], [-10.98, 2.0, 15.66], [-8.98, 9.64, 16.38], [-8.98, 4.33, 16.66], [-10.98, 11.0, 17.55], [-10.98, 6.26, 17.76], [-8.98, 8.07, 18.54], [-10.98, 2.25, 19.5], [-8.98, 0.44, 20.28], [-8.98, 5.18, 20.49], [-10.98, 10.15, 21.38], [-10.98, 3.82, 21.66], [-8.98, 7.81, 22.38], [-8.98, 1.49, 22.66], [-10.98, 6.45, 23.55], [-10.98, 11.2, 23.76], [-8.98, 9.39, 24.54], [-10.93, 3.57, 25.46], [-8.95, 5.48, 26.28], [-8.96, 0.62, 26.55], [-11.01, 7.27, 27.39], [-11.05, 2.16, 27.64], [-8.91, 10.19, 28.31], [-9.03, 4.33, 28.65], [-10.93, 11.04, 29.77], [-10.86, 6.22, 29.75], [-8.92, 7.78, 30.56], [-7.6, 3.31, 48.44], [-10.0, 4.47, 48.62], [-9.99, 4.47, 46.03], [-8.8, 6.8, 45.96], [-0.42, 5.64, 43.42], [-10.0, 4.47, 43.42], [-10.0, 4.47, 40.85], [-11.19, 2.15, 40.85], [-0.42, 5.64, 38.28], [-10.0, 4.47, 38.28], [-9.99, 4.48, 35.67], [-0.42, 5.61, 35.75], [-0.4, 5.61, 33.29], [-10.02, 4.48, 33.0], [-4.01, 4.47, 48.44], [-6.4, 5.63, 48.62], [-6.4, 5.64, 46.03], [-5.21, 7.96, 45.96], [-8.8, 6.8, 43.42], [-6.4, 5.64, 43.42], [-6.4, 5.64, 40.85], [-7.6, 3.31, 40.85], [-8.8, 6.8, 38.28], [-6.4, 5.64, 38.28], [-6.42, 5.65, 35.67], [-8.78, 6.78, 35.72], [-8.82, 6.87, 33.19], [-6.41, 5.61, 33.02], [-0.42, 5.64, 48.44], [-2.81, 6.8, 48.62], [-2.81, 6.8, 46.03], [-1.61, 9.13, 45.96], [-5.21, 7.97, 43.42], [-2.81, 6.8, 43.42], [-2.81, 6.8, 40.85], [-4.01, 4.47, 40.85], [-5.21, 7.97, 38.28], [-2.81, 6.8, 38.28], [-2.82, 6.8, 35.7], [-5.2, 7.94, 35.71], [-5.22, 8.02, 33.2], [-2.8, 6.72, 33.1], [-6.4, 11.46, 48.44], [-8.8, 0.98, 48.62], [-8.79, 0.98, 46.03], [-7.6, 3.31, 45.96], [-11.19, 2.15, 43.42], [-8.8, 0.98, 43.42], [-8.8, 0.98, 40.85], [-10.0, 10.29, 40.85], [-11.19, 2.15, 38.28], [-8.8, 0.98, 38.28], [-8.8, 0.98, 35.66], [-11.19, 2.16, 35.72], [-11.19, 2.14, 33.23], [-8.81, 1.0, 33.03], [-2.81, 0.98, 48.44], [-5.21, 2.14, 48.62], [-5.2, 2.15, 46.03], [-4.01, 4.47, 45.96], [-7.6, 3.31, 43.42], [-5.21, 2.15, 43.42], [-5.21, 2.15, 40.85], [-6.4, 11.46, 40.85], [-7.6, 3.31, 38.28], [-5.21, 2.15, 38.28], [-5.21, 2.14, 35.67], [-7.61, 3.32, 35.71], [-7.61, 3.29, 33.23], [-5.21, 2.14, 33.03], [-11.19, 2.15, 48.44], [-1.61, 3.31, 48.62], [-1.61, 3.31, 46.03], [-0.42, 5.63, 45.96], [-4.01, 4.47, 43.42], [-1.61, 3.31, 43.42], [-1.61, 3.31, 40.85], [-2.81, 0.98, 40.85], [-4.01, 4.47, 38.28], [-1.61, 3.31, 38.28], [-1.61, 3.3, 35.67], [-4.02, 4.46, 35.73], [-4.01, 4.42, 33.26], [-1.62, 3.3, 33.02], [-5.21, 7.96, 48.44], [-7.6, 9.12, 48.62], [-7.6, 9.13, 46.03], [-6.4, 11.45, 45.96], [-10.0, 10.29, 43.42], [-7.6, 9.13, 43.42], [-7.6, 9.13, 40.85], [-8.8, 6.8, 40.85], [-10.0, 10.29, 38.28], [-7.6, 9.13, 38.28], [-7.59, 9.14, 35.71], [-10.0, 10.31, 35.74], [-10.0, 10.3, 33.24], [-7.57, 9.2, 33.2], [-1.61, 9.13, 48.44], [-4.01, 10.29, 48.62], [-4.01, 10.29, 46.03], [-2.81, 0.98, 45.96], [-6.4, 11.46, 43.42], [-4.01, 10.29, 43.42], [-4.01, 10.29, 40.85], [-5.21, 7.97, 40.85], [-6.4, 11.46, 38.28], [-4.01, 10.29, 38.28], [-4.0, 10.29, 35.68], [-6.4, 11.49, 35.74], [-6.39, 11.46, 33.22], [-3.98, 10.31, 33.13], [-10.0, 10.29, 48.44], [-0.42, 11.45, 48.62], [-0.41, 11.45, 46.03], [-11.19, 2.14, 45.96], [-2.81, 0.98, 43.42], [-0.42, 11.46, 43.42], [-0.42, 11.46, 40.85], [-1.61, 9.13, 40.85], [-2.81, 0.98, 38.28], [-0.42, 11.46, 38.28], [-0.42, 11.45, 35.67], [-2.8, 1.0, 35.73], [-2.8, 0.97, 33.23], [-0.41, 11.47, 33.07], [-8.8, 6.8, 48.44], [-11.19, 7.96, 48.62], [-11.19, 7.96, 46.03], [-10.0, 10.29, 45.96], [-1.61, 9.13, 43.42], [-11.19, 7.97, 43.42], [-11.19, 7.97, 40.85], [-0.42, 5.64, 40.85], [-1.61, 9.13, 38.28], [-11.19, 7.97, 38.28], [-11.19, 7.97, 35.72], [-1.62, 9.12, 35.72], [-1.6, 9.14, 33.17], [-11.19, 7.96, 33.22]], "largest_force_eV_per_A": 0.036}, "run_times": ["structure search with the learned potential PET-MAD and D3 (260 atoms): 418 s on 16 vCPUs (AMD EPYC).", "r²SCAN+rVV10 potentials and edges of a bulk crystal in our DFT code, 2 runs (2 to 20 atoms): 3 to 27 s each on 16 vCPUs (AMD EPYC).", "HSE06 band edges of a bulk crystal in our DFT code, 2 runs (2 to 20 atoms): 4 to 43 s each on 16 vCPUs (AMD EPYC).", "r²SCAN+rVV10 relaxation of a slab in our DFT code, 3 runs (120 to 260 atoms): 157 to 847 s each on 16 vCPUs (Intel Xeon).", "r²SCAN+rVV10 single point of a slab in our DFT code, 3 runs (120 to 260 atoms): 56 to 831 s each on 16 vCPUs (Intel Xeon)."]}